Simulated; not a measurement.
{"film": "amorphous In–Ga–Zn oxide (In:Ga:Zn = 5:1:6)", "defect": "one added O", "series": "Added O atoms in amorphous In–Ga–Zn oxide (In:Ga:Zn = 5:1:6), from site to site", "method": "Plane-wave PAW DFT in our DFT code, at the one k-point (¼, ¼, ¼) and at the film's own fixed lattice. r²SCAN found the structures, with the middle of a smooth cutoff at 330 eV in the searches and then at 540 eV. HSE06, DD-PBE0 and HISS are single points at those structures, at 510 eV. DD-PBE0 has 1/ε∞ = 0.256 of exact exchange, by the film's calculated ε∞, and HISS is a double range-separated hybrid. An even number of electrons was relaxed without spin, and then tested for a lower magnetic state in r²SCAN, but in the hybrids only at a peroxide's saddles with a narrow gap. \"HSE06, relaxed\" is no single point, but has each structure converged again in HSE06. At each charge DFT relaxed starting structures about the site. Where a first round of those gave a form of the wanted sort, with an even number of electrons, a learned potential proposed more. The lowest form of that sort was taken, which needn't be the lowest in the cell. Where hops were searched, it then settled, step by step, into any lower minimum that it reaches with its charge kept, either over less than 0.2 eV or, if that minimum is no hop away, by a way no higher than its lowest hop. The film wasn't annealed about it. At −2 the added O is an oxide ion like the rest, and is taken to be the one that is left over when all O are matched to the perfect film's sites by the least movement. At 0 two O are bonded, as a peroxide. The first starts lay within about 3.5 Å of the chosen O, and were followed wherever they relaxed to. The charge −1, which has one hole within 4.2 Å of the added O, was searched from their forms. A single hole counts as trapped if two atoms have at least 0.45 of its spin in r²SCAN, by Hirshfeld's moments. r²SCAN tends to spread a hole, and to distort the film too little about it. It may find none where a hybrid would, and the hybrids' single points may bind one too weakly. That, or a missed form, would make the correlation energy U too low. So a hole was also relaxed in HSE06 directly, with the metals pushed back from one O near the defect, and the spin set there. It began from r²SCAN's lowest minimum, or from the form with no hole, and r²SCAN's starts may include its result. In \"HSE06, relaxed\", levels and comparisons between sites take the lower of the two forms, unless that hole went over 4.2 Å away. Where it's over 0.1 eV the lower, those comparisons leave out the other methods' values that involve this charge, as a film's means always do. They leave out those values in every method where HSE06's hole didn't stay at the defect, and r²SCAN's lies over 0.2 eV above one that spread or went elsewhere. A hop moves the defect by over 1.5 Å, or changes which anions are bonded to each other. It keeps its charge all the way, and in r²SCAN has a barrier back of at least 0.15 eV. Ways on which the charge leaves for a band weren't aimed at, and don't count. An oxide ion often moves by pushing on the next, so any O within 3 Å of it may make that move. But where the spare's own place moves no more than 1.5 Å, it's called a rearrangement, and isn't ranked among the ion's hops. A peroxide's paths were searched without spin, so a lower one on which its two holes part would be missed. A hop's barrier is r²SCAN's highest saddle over the start, with no zero-point energy or correction for images. Where it has several, those within 0.1 eV of that one were tested too, and some lower ones, as where its prefactor is large. So was every saddle at which a peroxide's bond is over 1.6 Å long, or shared with a third O, as the hybrids raise those. Its rate adds the waiting time over any of them that lengthens the wait by a quarter or more in some method. An untested one may still be the slowest. A rate is along that one way, and counts no time in any minimum but the start. A hop's end may fall further. A single hop may be undone, so these aren't the activation energies of diffusion. Climbing-image nudged elastic bands (NEBs) ran towards the likeliest neighbouring minima. A saddle was sought at each hump, and any that converged was relaxed down both sides, until saddles, or NEBs with no hump, joined the two ends, or a few rounds had run. The lowest hops found are given, with each sort of end in turn. Rates are from harmonic transition-state theory with quantum modes and no thermal expansion, times Skodje and Truhlar's tunnelling factor for a parabolic barrier. A prefactor is one saddle's rate divided by exp(−barrier/kT), so it includes the zero-point energy, which the barrier leaves out. Every method's rate has r²SCAN's prefactor, in which any other mode within 15 cm⁻¹ of zero counts as 15. The modes are the whole cell's, at the lower cutoff. Structures and charges are r²SCAN's. A way that was still unjoined after a few rounds of NEBs was dropped, unless those put it under every joined hop, in which case more were run. In, Ga and Zn count as bonded to O, F or N within 2.65, 2.35 and 2.5 Å, and to Cl within 0.35 more. Two anions are bonded within 2.1 Å, or 2.3 with Cl. A metal's count of O leaves out an added O₂. Its bond to O is broken or made if it passes that length by 0.15 Å on both sides.", "film's_making": "The film is modelled by 7 cubic, periodic and stoichiometric cells of 162 atoms, with no surface and no hydrogen of their own. A learned potential cooled each from a melt, at 10 K/ps from 1,900 to 700 K, at no pressure. 1 more of this film's cells was dropped for beginning to crystallise. r²SCAN relaxed the cells to zero pressure, though a cube keeps a shear stress of about 1 GPa, and aged them: it put a vacancy (neutral, and +2) or a proton at each O, or a hydride beside each metal atom, relaxed, undid that and relaxed again, and kept any form that was over 0.04 eV lower with no O–O or metal–metal bond. A wider search can still find lower ones. A sputtered or ALD film isn't made so, and its structure may differ.", "known_errors": "At 14 sites of seven such defects in two compositions, r²SCAN's search was repeated with about twice the starts and paths. Two, of F and Cl in an O's place, found lower starts and hadn't ended. Of the others' 14 lowest barriers, eight stayed within 0.05 eV, and six fell, by 3 to 23%, so a lower hop is often missed. Converged again in cells four times as large, in r²SCAN at the lower cutoff, 13 barriers moved by 0.06 eV (root mean square; 4% of their mean), and one of them by about 20%. Another, which moves 26 atoms, didn't converge there. At the same structures, 94 r²SCAN barriers, none of them O₂'s, differed in VASP by 0.05 eV (root mean square; 4% of their mean), and the oxide ion's by 9%. Against the RPA at the same structures, 131 barriers of F, Cl, N₂ and the oxide ion differed by 8% in r²SCAN, 4% in HSE06, 5% in DD-PBE0 and 14% in HISS (root mean squares, over their mean of 1.3 eV). But 31 of a peroxide were on average 5% under the RPA's in r²SCAN, and 28% over it in HSE06, 33% in DD-PBE0 and 55% in HISS. These defects' prefactors weren't tested, and nor was the harmonic approximation.", "lab_check": "We know of no measured barrier or rate that is surely this defect's, so these values are unchecked.", "cell": {"atoms": "In30 Ga6 Zn36 O90", "side_Å": 12.78, "film's_density_g/cm³": 6.14}, "site": "cell 3, site 73, an O that was chosen at random, apart from its cell's others", "charges": [{"charge": "−2", "start": {"it_is": "an oxide ion", "its_anions": [{"atom": "O", "its_metals_(and_how_many_O_each_has)": "Zn at 1.93 Å (4 O), In at 2.09 Å (5 O), In at 2.18 Å (6 O)", "Bader_charge_e": -1.28}]}, "other_charges'_lowest_forms,_with_electrons_at_the_conduction_edge": {"0": {"away_Å": 2.8, "over_this_start,_with_that_move_but_no_barrier_eV": {"r²SCAN": 1.1, "HSE06": 1.31, "DD-PBE0": 1.96, "HISS": 2.1, "HSE06, relaxed": 1.36}}, "−1": {"away_Å": 0.5, "over_this_start,_with_that_move_but_no_barrier_eV": {"r²SCAN": 0.74, "HSE06": 1.12, "DD-PBE0": 1.45, "HISS": 1.65, "HSE06, relaxed": 1.11}}}, "search": "22 relaxations at neighbouring places, 26 NEBs and 24 saddles, some of which may be the same, with some steps of its lowest way taken from another search in this cell, whose relaxations and NEBs aren't in these counts", "hops": [{"hop": "the spare oxide ion moves on", "the_spare's_place_moves,_whichever_O_takes_it,_by_Å": 5.03, "saddles_on_the_way": 3, "film's_change": {"furthest_move": "O by 1.88 Å", "move_over_0.5_Å": "6 O", "bonds_broken": "6 In–O and 1 Zn–O", "bonds_made": "5 In–O and 4 Zn–O"}, "saddle": {"its_unstable_mode_moves_most": "O", "moving_O's_metals": "Zn at 1.90 Å (4 O), In at 2.08 Å (6 O), In at 2.17 Å (6 O)", "atoms_within_3.5_Å_of_the_moving_O_xyz": "O 0.00 0.00 0.00; Zn -0.49 -0.23 -1.82; In -0.23 1.91 0.79; In 0.60 -1.36 1.57; O 0.67 0.66 2.48; O 2.03 -1.76 0.03; O -0.95 2.32 -1.16; O -2.21 -1.15 -1.30; O -2.08 0.81 1.92; Zn 2.84 -0.40 -0.93; In -2.99 -0.46 0.48; O -0.55 -2.96 0.84; Zn -0.99 -2.85 -1.17; O -0.03 -2.03 -2.75", "imaginary_wavenumber_cm⁻¹": 79}, "end": {"it_is": "an oxide ion", "its_anions": [{"atom": "O", "its_metals_(and_how_many_O_each_has)": "Zn at 1.98 Å (4 O), In at 2.13 Å (5 O), In at 2.23 Å (6 O), In at 2.31 Å (6 O)", "Bader_charge_e": -1.27}]}, "end_over_the_start_eV": {"r²SCAN": 0.48, "HSE06": 0.54, "DD-PBE0": 0.55, "HISS": 0.62, "HSE06, relaxed": 0.53}, "barrier_eV": {"r²SCAN": 0.69, "HSE06": 0.65, "DD-PBE0": 0.65, "HISS": 0.61, "HSE06, relaxed": 0.65}, "barrier's_range_across_methods": {"eV": 0.08, "percent_of_their_mean": 12}, "zero-point_change_eV": 0.02, "rates": {"100 °C": {"prefactor_THz": 7.9, "log10_of_the_rate_per_second": {"r²SCAN": 3.6, "HSE06": 4.1, "DD-PBE0": 4.2, "HISS": 4.6, "HSE06, relaxed": 4.1}, "range_in_decades": 1.0}, "250 °C": {"prefactor_THz": 9.6, "log10_of_the_rate_per_second": {"r²SCAN": 6.3, "HSE06": 6.7, "DD-PBE0": 6.8, "HISS": 7.1, "HSE06, relaxed": 6.7}, "range_in_decades": 0.7}, "400 °C": {"prefactor_THz": 10.0, "log10_of_the_rate_per_second": {"r²SCAN": 7.8, "HSE06": 8.2, "DD-PBE0": 8.2, "HISS": 8.4, "HSE06, relaxed": 8.1}, "range_in_decades": 0.6}}, "notes": ["In HISS there is little or no barrier back, so the end wouldn't last."]}, {"hop": "the spare oxide ion moves on", "the_spare's_place_moves,_whichever_O_takes_it,_by_Å": 4.06, "saddles_on_the_way": 3, "film's_change": {"furthest_move": "O by 2.24 Å", "move_over_0.5_Å": "10 O, 2 In and 4 Zn", "bonds_broken": "10 In–O and 3 Zn–O", "bonds_made": "6 In–O and 7 Zn–O"}, "saddle": {"its_unstable_mode_moves_most": "O", "moving_O's_metals": "In at 2.04 Å (4 O), In at 2.08 Å (6 O), In at 2.14 Å (5 O)", "atoms_within_3.5_Å_of_the_moving_O_xyz": "O 0.00 0.00 0.00; In -0.84 1.85 -0.19; In -0.52 -1.77 0.98; In 1.07 -0.64 -1.74; O 1.50 1.47 -1.56; O 1.10 -2.47 -0.50; O 0.29 -0.74 2.67; In 2.13 -0.28 1.90; O -2.58 -0.95 1.47; O -1.75 1.82 1.87; O -1.07 2.05 -2.25; O 1.49 1.87 2.18; O -0.44 -1.03 -3.08; O -1.76 -2.86 -0.33", "imaginary_wavenumber_cm⁻¹": 47}, "end": {"it_is": "an oxide ion", "its_anions": [{"atom": "O", "its_metals_(and_how_many_O_each_has)": "Zn at 1.89 Å (4 O), Zn at 2.00 Å (4 O), In at 2.10 Å (6 O), Zn at 2.30 Å (6 O)", "Bader_charge_e": -1.29}]}, "end_over_the_start_eV": {"r²SCAN": 0.4, "HSE06": 0.35, "DD-PBE0": 0.34, "HISS": 0.35, "HSE06, relaxed": 0.34}, "barrier_eV": {"r²SCAN": 0.78, "HSE06": 0.77, "DD-PBE0": 0.77, "HISS": 0.81, "HSE06, relaxed": 0.78}, "barrier's_range_across_methods": {"eV": 0.04, "percent_of_their_mean": 5}, "zero-point_change_eV": -0.02, "other_saddles_that_slow_it": [{"over_r²SCAN's_highest_eV": {"r²SCAN": -0.03, "HSE06": -0.02, "DD-PBE0": -0.02, "HISS": -0.03}, "imaginary_wavenumber_cm⁻¹": 77, "zero-point_change_eV": -0.01, "prefactor_THz": {"100 °C": 11.0, "250 °C": 11.0, "400 °C": 11.0}}], "rates": {"100 °C": {"prefactor_THz": 35.0, "log10_of_the_rate_per_second": {"r²SCAN": 2.6, "HSE06": 2.7, "DD-PBE0": 2.7, "HISS": 2.2, "HSE06, relaxed": 2.7}, "range_in_decades": 0.5}, "250 °C": {"prefactor_THz": 35.0, "log10_of_the_rate_per_second": {"r²SCAN": 5.6, "HSE06": 5.6, "DD-PBE0": 5.7, "HISS": 5.3, "HSE06, relaxed": 5.6}, "range_in_decades": 0.3}, "400 °C": {"prefactor_THz": 35.0, "log10_of_the_rate_per_second": {"r²SCAN": 7.2, "HSE06": 7.3, "DD-PBE0": 7.3, "HISS": 7.0, "HSE06, relaxed": 7.3}, "range_in_decades": 0.3}}, "notes": ["Its rates count the other saddle given too, while the barrier and the prefactor beside them are those of r²SCAN's highest alone. A height over it is from single points at both saddles, as the search left them, with spin tested only at a narrow gap. Relaxed HSE06 takes HSE06's.", "Much of the cell rearranges on the way, so its barrier and prefactor may depend strongly on the cell's size."]}], "barriers_of_the_other_hops_that_were_found,_in_r²SCAN_at_the_lower_cutoff_eV": [0.79, 1.67, 1.88]}, {"charge": "0", "start": {"it_is": "a peroxide ion", "bonds": ["O–O at 1.501 Å"], "its_anions": [{"atom": "O", "its_metals_(and_how_many_O_each_has)": "Ga at 1.88 Å (4 O), Zn at 1.98 Å (4 O)", "Bader_charge_e": -0.72}, {"atom": "O", "its_metals_(and_how_many_O_each_has)": "Zn at 1.98 Å (4 O), Zn at 2.01 Å (4 O)", "Bader_charge_e": -0.7}]}, "other_charges'_lowest_forms,_with_electrons_at_the_conduction_edge": {"−1": {"away_Å": 2.4, "over_this_start,_with_that_move_but_no_barrier_eV": {"r²SCAN": -0.36, "HSE06": -0.19, "DD-PBE0": -0.51, "HISS": -0.45, "HSE06, relaxed": -0.25}}, "−2": {"away_Å": 2.8, "over_this_start,_with_that_move_but_no_barrier_eV": {"r²SCAN": -1.1, "HSE06": -1.31, "DD-PBE0": -1.96, "HISS": -2.1, "HSE06, relaxed": -1.36}}}, "search": "36 relaxations at neighbouring places, 16 NEBs and 20 saddles, some of which may be the same", "hops": [{"hop": "the O–O bond passes to another pair of O", "saddles_on_the_way": 1, "film's_change": {"furthest_move": "O by 1.84 Å", "move_over_0.5_Å": "3 O", "bonds_broken": "1 In–O, 1 Ga–O and 1 Zn–O", "bonds_made": "1 In–O and 2 Zn–O"}, "saddle": {"its_unstable_mode_moves_most": "O", "bonds": ["O–O at 1.953 Å", "O–O at 1.992 Å"], "its_anions": [{"atom": "O", "its_metals_(and_how_many_O_each_has)": "Ga at 1.95 Å (5 O), Zn at 2.09 Å (5 O)", "Bader_charge_e": -0.72}, {"atom": "O", "its_metals_(and_how_many_O_each_has)": "Zn at 1.97 Å (4 O), In at 2.11 Å (5 O), In at 2.30 Å (6 O)", "Bader_charge_e": -0.99}, {"atom": "O", "its_metals_(and_how_many_O_each_has)": "Zn at 2.00 Å (4 O), Zn at 2.03 Å (4 O), Ga at 2.06 Å (5 O), Zn at 2.37 Å (5 O)", "Bader_charge_e": -1.04}], "moving_O's_metals": "Ga at 1.95 Å (5 O), Zn at 2.09 Å (5 O)", "atoms_within_3.5_Å_of_the_moving_O_xyz": "O 0.00 0.00 0.00; Ga 1.68 -0.69 0.70; O -0.37 -0.55 -1.84; O 0.14 -0.20 1.98; Zn 0.13 1.89 0.88; Zn -0.66 -2.03 1.62; O 1.06 -2.46 0.73; In -1.13 1.38 -2.23; O -2.19 -1.80 0.39; Zn -1.74 -1.94 -1.54; O -0.38 2.87 -0.89; O 3.08 -0.51 -0.60; O 1.92 2.51 1.15; O -1.17 2.23 2.25; O 0.94 1.44 -2.97", "imaginary_wavenumber_cm⁻¹": 264}, "end": {"it_is": "a peroxide ion", "bonds": ["O–O at 1.485 Å"], "its_anions": [{"atom": "O", "its_metals_(and_how_many_O_each_has)": "In at 2.08 Å (5 O)", "Bader_charge_e": -0.67}, {"atom": "O", "its_metals_(and_how_many_O_each_has)": "Zn at 2.03 Å (4 O), In at 2.22 Å (6 O), Zn at 2.32 Å (5 O)", "Bader_charge_e": -0.74}]}, "end_over_the_start_eV": {"r²SCAN": 0.44, "HSE06": 0.46, "DD-PBE0": 0.46, "HISS": 0.53, "HSE06, relaxed": 0.45}, "barrier_eV": {"r²SCAN": 0.88, "HSE06": 1.37, "DD-PBE0": 1.4, "HISS": 1.85, "HSE06, relaxed": 1.36}, "barrier's_range_across_methods": {"eV": 0.96, "percent_of_their_mean": 70}, "zero-point_change_eV": -0.08, "rates": {"100 °C": {"prefactor_THz": 140.0, "log10_of_the_rate_per_second": {"r²SCAN": 2.2, "HSE06": -4.3, "DD-PBE0": -4.8, "HISS": -10.8, "HSE06, relaxed": -4.2}, "range_in_decades": 13.0}, "250 °C": {"prefactor_THz": 96.0, "log10_of_the_rate_per_second": {"r²SCAN": 5.5, "HSE06": 0.8, "DD-PBE0": 0.5, "HISS": -3.8, "HSE06, relaxed": 0.9}, "range_in_decades": 9.3}, "400 °C": {"prefactor_THz": 81.0, "log10_of_the_rate_per_second": {"r²SCAN": 7.3, "HSE06": 3.7, "DD-PBE0": 3.4, "HISS": 0.1, "HSE06, relaxed": 3.8}, "range_in_decades": 7.2}}}], "barriers_of_the_other_hops_that_were_found,_in_r²SCAN_at_the_lower_cutoff_eV": [1.62, 1.63, 1.82], "notes": ["In r²SCAN, HSE06, DD-PBE0, HISS and relaxed HSE06, another charge's lowest form lies under the top of every hop that was found, so it may sooner change its charge in a film that has free electrons. Doing so in place may take more."]}], "note_on_the_runs": "A run of rough relaxations has up to four, with the time of all and the steps of the longest.", "run_times": ["rough r²SCAN relaxations of a search, in our DFT code, 15 runs (163 atoms): 225 to 2,429 s each on 4 vCPUs (AMD EPYC, Intel Xeon).", "rough r²SCAN bands, with their saddles and descents, in our DFT code, 42 runs (163 atoms): 193 to 5,257 s each on 4 vCPUs (AMD EPYC, Intel Xeon).", "r²SCAN saddle search and single point, in our DFT code, 3 runs (163 atoms): 300 to 497 s each on 8 vCPUs (AMD EPYC, Intel Xeon).", "single points in HSE06, DD-PBE0, HISS, with the search for lower states, in our DFT code, 2 runs (163 atoms): 48 to 66 s each on one H100.", "HSE06 saddle search and single point, in our DFT code (163 atoms): 37 s on one H100.", "r²SCAN relaxation and single point, in our DFT code, 3 runs (163 atoms): 207 to 551 s each on 8 vCPUs (AMD EPYC, Intel Xeon).", "HSE06 relaxation and single point, in our DFT code (163 atoms): 27 s on one H100.", "the whole cell's rough r²SCAN force constants, by finite differences, in our DFT code, 6 runs (163 atoms): 175 to 216 s each on one H100.", "single points in HSE06, DD-PBE0, HISS, with the search for lower states, in our DFT code, 4 runs (163 atoms): 700 to 2,186 s each on 16 vCPUs (AMD EPYC, Intel Xeon).", "HSE06 saddle search and single point, in our DFT code, 2 runs (163 atoms): 898 to 2,128 s each on 16 vCPUs (AMD EPYC, Intel Xeon).", "HSE06 relaxation and single point, in our DFT code, 2 runs (163 atoms): 492 to 1,113 s each on 16 vCPUs (AMD EPYC, Intel Xeon).", "single points in r²SCAN, HSE06, DD-PBE0, HISS, with the search for lower states, in our DFT code, 2 runs (163 atoms): 39 to 52 s each on one H100."]}